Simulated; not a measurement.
{"formula": "Y2Pd4CuAs3", "space_group": "P-4m2", "property": "orbital make-up of the electronic states", "method": {"name": "r²SCAN, with Löwdin's projections of the states", "program": "our DFT code", "known_error": "In our tests on 61 crystals, our DFT code and VASP agreed within 0.05 eV on a centre and 1 point on a share nine times in ten, but another choice of orbitals often changes a share by 10 to 60% of itself, and typically moves a centre by 0.1 eV, or by 0.3 for an early metal's d and 0.7 for a metal's p."}, "notes": ["Our DFT code projects the states on free atoms' orbitals, made orthogonal by Löwdin's method, and our own script averages over energy, so counts and shares are approximate.", "A shell's centre is the mean energy of the middle 80% of its filled states, over all its element's atoms, and its marks are the means around their 10% and 90% points. Its count includes its share of the bonds, so a formally empty shell has one too.", "Energies are from the Fermi level, and states are counted down to −12 eV, or −17 for Y 4d, As 4s and As 4p. A shell may have gaps between its marks, so its centre is a mean and needn't be a level. Weight in a distant band can pull a mark far out, and the centre too.", "Densities of states are of both spins, and are converged to about 5%, except beside narrow peaks and in dips. Those at the Fermi level are averaged over about 0.1 eV, so beside a steep edge they take in its tail.", "The rest of the states lies in shells that aren't named, such as most elements' outer s, or in no orbital, as between the atoms. Most metals' empty p shells aren't projected on, so their neighbours' counts and shares take in part of that weight.", "The d shell of Y is wide enough to take in part of the neighbours' states, so its weight in the filled states and at the Fermi level can be too high."], "structure": {"cell": {"a": 4.182, "c": 10.325}, "sites": [["Y", "2g", 0, 0.5, 0.2443], ["Pd", "1a", 0, 0, 0], ["Pd", "1b", 0.5, 0.5, 0], ["Pd", "2g", 0, 0.5, 0.6285], ["Cu", "1c", 0.5, 0.5, 0.5], ["As", "1d", 0, 0, 0.5], ["As", "2g", 0, 0.5, 0.8594]], "relaxed_in": "r²SCAN", "starting_structure": "a guess, made by putting other elements into a known structure and scaling its cell"}, "values": {"filled_shells": {"Y 4d": {"electrons_per_atom": 2.0, "centre_eV": -2.7, "lower_mark_eV": null, "upper_mark_eV": -0.4}, "Pd 4d": {"electrons_per_atom": 9.2, "centre_eV": -3.64, "lower_mark_eV": -5.5, "upper_mark_eV": -1.5}, "Cu 3d": {"electrons_per_atom": 9.8, "centre_eV": -2.62, "lower_mark_eV": -4.2, "upper_mark_eV": -1.5}, "As 4s": {"electrons_per_atom": 1.6, "centre_eV": -12.03, "lower_mark_eV": -12.6, "upper_mark_eV": -6.7}, "As 4p": {"electrons_per_atom": 3.8, "centre_eV": -4.15, "lower_mark_eV": -6.2, "upper_mark_eV": -0.8}}, "states_at_the_fermi_level_per_eV_per_atom": 0.41, "mean_states_per_eV_per_atom_in_ranges_from_the_fermi_level": {"−1.5 to 0 eV": 0.59, "−0.3 to 0 eV": 0.5, "0 to 0.3 eV": 0.4, "0 to 1.5 eV": 0.34}, "shares_at_the_fermi_level_percent": {"Pd 4d": 27, "Y 4d": 27, "As 4p": 26, "Cu 3d": 3, "As 4s": 3, "the rest": 14}, "states_at_the_fermi_level_per_eV_per_atom_of_its_element": {"Y 4d": 0.55, "Pd 4d": 0.28, "Cu 3d": 0.13, "As 4s": 0.039, "As 4p": 0.35}}, "ground_state": {"method": "r²SCAN", "program": "our DFT code", "energy_above_hull_meV_per_atom": 91, "magnetic_order": "none"}, "notes_on_the_results": {"notes": ["Part of Y 4d lies far down, among the s bands, which pull its lower mark down to −7.9 eV, so that isn't given as a value.", "Within 1.5 eV of the Fermi level the density of states, per eV and atom and averaged over about 0.1 eV, is highest (0.71) at −1.40 eV. Within 1.5 eV of the Fermi level it is lowest (0.24) at the upper end of that range."]}, "run_times": {"this_property": ["Our DFT code, r²SCAN single point with density of states (10 atoms, 324 k-points, 1,792-point k-mesh for the density of states): 37 s on 16 vCPUs (AMD EPYC)."]}}